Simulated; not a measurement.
{"subject": "Segregation of B to the Σ11 (113)[1-10] symmetric tilt boundary of Rh (fcc)", "series": ["Guests at the Σ11 (113)[1-10] symmetric tilt boundary of Rh (fcc), in which the guest changes", "B at the grain boundaries of Rh (fcc), in which the boundary changes", "B at the Σ11 (113)[1-10] symmetric tilt boundary of fcc metals, in which the host changes"], "method": "Plane-wave PAW r²SCAN, at a cutoff of 450 eV, with no spin–orbit coupling, zero-point energy or entropy. The periodic cell has 168 sites and one guest for every 0.84 nm² of the boundary, 8.9 Å from its images. Its size is fixed, and its second boundary, whose atoms are held, is 13.9 Å away. The learned potential PET-MAD proposed forms at the boundary from 46 starts. r²SCAN relaxed 6 of those forms, mostly the likeliest to be lowest. The perfect crystal, in a cell of 108 sites, was searched likewise. The starts had the guest both on sites and in holes, and an atom that it replaces goes to the perfect crystal. A guest beside a vacancy wasn't tried, and a large one may lie lower there. Relaxations ran to 0.015 eV/Å, looser than the program's default, on 5 k-points with a Gaussian smearing of 0.25 eV. Each energy is a single point on 24 k-points, at a smearing of 0.15 eV, with a search for lower electronic states, extrapolated to no smearing. In those the program solves a few k-points and interpolates to the rest, which isn't its default, and the search's trials take a coarser mesh. The other cells' meshes are about as dense. The other methods are such single points on r²SCAN's lowest structures, scaled to their own volume of Rh: PBEsol (360 eV, lengths × 0.9943) and RPBE (360 eV, lengths × 1.0142). Neighbours are an element's atoms up to 1.25 times as far as its nearest. A segregation energy is a form's energy less that of the guest's lowest form in the perfect crystal, so a negative one means that the boundary binds it. Whether the guest would dissolve or precipitate isn't tested.", "known_errors": "In our tests on 14 cases in metals, twice the area moved the lowest segregation energy by 0.04 eV on average (6% of the mean size, and at most 0.20 eV), and the change in the work of separation by 0.05 eV on average (5% of the mean size, and at most 0.39 eV). Harder searches on other potentials found a form over 0.05 eV lower, in the bulk or at the boundary, in none of 40 random cases, and on the faces in 1 of 40.", "lab_check": "This sort missed its lab check, of segregation energies in metals. Differences between guests' enthalpies in one metal were off by 0.43 eV, or 139% of their measured size. The median of three of our higher-energy boundaries stood for a polycrystal. Ours is the lowest site's energy at 0 K, while a measurement is made hot, and averages over many sites.", "clean_boundary": {"method": "r²SCAN", "crystal": "fcc", "sigma": 11, "disorientation_deg": 50.48, "energy_J_m2": 0.515, "excess_volume_A": 0.12, "work_of_separation_J_m2": 4.86, "roomiest_hole_radius_A": 2.05, "roomiest_hole_radius_in_the_bulk_A": 1.9, "repeat_in_coincidence_cells": 1, "found_by": "A search of 3,020 trials on interatomic potentials, ranked by the learned PET-MAD, varied the grains' slide, the boundary's number of atoms and its repeat, at the crystal's composition. r²SCAN relaxed the lowest candidates, and this is the lowest of those that ended soundly, or the simplest that ties with it."}, "in_the_perfect_crystal": [{"form": "interstitial", "r²SCAN": {"nearest_site_of_the_clean_cell_A": 1.9, "guest_to_neighbours_A": {"Rh": [2.03, 2.03, 2.03, 2.03, 2.03, 2.03]}, "guest_Voronoi_volume_A3": 8.3, "largest_move_of_the_host_A": 0.13, "guest_Bader_charge_e": 0.31}}, {"form": "in place of Rh", "r²SCAN": {"site_without_the_guest": {"neighbours": "12 Rh at a mean 2.69 Å", "Voronoi_volume_A3": 13.7}, "guest_off_that_site_A": 1.31, "guest_to_neighbours_A": {"Rh": [2.03, 2.03, 2.03, 2.03, 2.49]}, "guest_Voronoi_volume_A3": 12.1, "largest_move_of_the_host_A": 0.06, "guest_Bader_charge_e": 0.33, "above_the_lowest_eV": 1.23}}], "at_the_boundary": [{"form": "interstitial, on the plane", "such_places_per_nm2": 8.35, "r²SCAN": {"nearest_site_of_the_clean_cell_A": 2.0, "guest_to_neighbours_A": {"Rh": [2.09, 2.09, 2.13, 2.13, 2.13, 2.13, 2.6, 2.6]}, "guest_Voronoi_volume_A3": 8.9, "largest_move_of_the_host_A": 0.08, "guest_Bader_charge_e": 0.21, "segregation_energy_eV": -0.84}}, {"form": "interstitial, 1.8 Å from the plane", "such_places_per_nm2": 16.7, "r²SCAN": {"nearest_site_of_the_clean_cell_A": 1.87, "guest_to_neighbours_A": {"Rh": [2.02, 2.02, 2.02, 2.02, 2.04, 2.07]}, "guest_Voronoi_volume_A3": 8.4, "largest_move_of_the_host_A": 0.16, "guest_Bader_charge_e": 0.29, "segregation_energy_eV": -0.05}}, {"form": "interstitial, 4.0 Å from the plane", "such_places_per_nm2": 16.7, "r²SCAN": {"nearest_site_of_the_clean_cell_A": 1.88, "guest_to_neighbours_A": {"Rh": [2.02, 2.02, 2.03, 2.03, 2.04, 2.05]}, "guest_Voronoi_volume_A3": 8.4, "largest_move_of_the_host_A": 0.15, "guest_Bader_charge_e": 0.31, "segregation_energy_eV": -0.04}}, {"form": "interstitial, 3.0 Å from the plane", "such_places_per_nm2": 16.7, "r²SCAN": {"nearest_site_of_the_clean_cell_A": 1.86, "guest_to_neighbours_A": {"Rh": [2.01, 2.02, 2.02, 2.03, 2.04, 2.04]}, "guest_Voronoi_volume_A3": 8.3, "largest_move_of_the_host_A": 0.15, "guest_Bader_charge_e": 0.31, "segregation_energy_eV": 0.07}}, {"form": "off its site, 0.3 Å from the plane, with one Rh site left empty 1.8 Å away", "such_places_per_nm2": 16.7, "r²SCAN": {"site_without_the_guest": {"neighbours": "11 Rh at a mean 2.67 Å", "Voronoi_volume_A3": 14.1}, "guest_off_that_site_A": 1.81, "guest_to_neighbours_A": {"Rh": [2.04, 2.07, 2.07, 2.17, 2.3, 2.3]}, "guest_Voronoi_volume_A3": 11.4, "largest_move_of_the_host_A": 0.16, "guest_Bader_charge_e": 0.26, "segregation_energy_eV": 0.45}}, {"form": "interstitial, on the plane", "such_places_per_nm2": 8.35, "r²SCAN": {"nearest_site_of_the_clean_cell_A": 1.57, "guest_to_neighbours_A": {"Rh": [1.91, 1.92, 1.95, 1.96]}, "guest_Voronoi_volume_A3": 9.7, "largest_move_of_the_host_A": 0.36, "guest_Bader_charge_e": 0.71, "segregation_energy_eV": 0.9}}], "lowest_form": {"segregation_energy_eV": {"r²SCAN": -0.84, "PBEsol": -0.98, "RPBE": -0.76}, "agreement": "The methods agree on the sign. In r²SCAN, PBEsol and RPBE the boundary binds the guest. They span 0.22 eV, or 22% of the largest."}, "cohesion": {"method": "The cell is parted at the weakest cut that was found for the clean boundary (others may be as weak) by 13 Å of vacuum, with a dipole correction, and relaxed. The change in the work of separation is the guest's energy on the faces less that in its lowest form at the boundary (Rice and Wang's measure), so a positive one strengthens it and a negative one embrittles it. This is ideal brittle parting, with no plasticity, and it matters only as far as the guest gathers there. r²SCAN relaxed 2 of the potential's forms on the faces.", "lab_check": "This sort passed its lab check, of the sign of a guest's effect on cohesion in metals. Most of those measurements are loose, and the size of the change is unchecked.", "with_the_guest_in_its_lowest_form_on_or_just_under_either_face": {"form": "added, in the outermost plane of a face", "r²SCAN": {"guest_to_neighbours_A": {"Rh": [2.02, 2.02, 2.04, 2.04, 2.4]}, "largest_move_of_the_host_A": 0.14, "guest_Bader_charge_e": 0.24, "change_in_work_function_eV": 0.06, "segregation_energy_eV": -0.96}, "change_in_work_of_separation_eV_per_guest": {"r²SCAN": -0.12, "PBEsol": -0.03, "RPBE": 0.0}, "at_this_coverage": {"r²SCAN": {"J_m2": -0.02, "percent_of_the_clean_work": -0.5}}, "agreement": "In r²SCAN it lowers the work of separation of the boundary. In PBEsol and RPBE the value is within 0.05 eV of zero. They span 0.12 eV, or 100% of the largest."}, "with_the_guest_left_where_that_cut_finds_it": "the same form"}, "structure": {"about": "The lowest form at the boundary, relaxed in r²SCAN, in Å, from the guest outwards. The boundary is normal to z.", "cell": [[9.406, 4.457, 0.0], [0.0, 8.913, 0.0], [0.0, 0.0, 27.75]], "atoms": "B 0.00 0.00 0.00; Rh -1.39 1.56 0.00; Rh 1.39 1.56 0.00; Rh -1.38 -0.97 -1.29; Rh 1.38 -0.97 1.29; Rh -1.38 -0.97 1.29; Rh 1.38 -0.97 -1.29; Rh 0.00 1.10 2.35; Rh 0.00 1.10 -2.35; Rh 0.00 -2.98 0.00; Rh -2.70 1.10 2.35; Rh -2.70 1.10 -2.35; Rh 2.71 1.10 2.35; Rh 2.71 1.10 -2.35; Rh 0.00 3.55 -1.27; Rh 0.00 3.55 1.27; Rh 0.00 -1.35 3.54; Rh 0.00 -1.35 -3.54; Rh -2.70 -2.96 0.00; Rh 2.70 -2.96 0.00; Rh -4.03 1.51 0.00; Rh 4.03 1.51 0.00; Rh -1.34 -3.37 2.35; Rh 1.35 -3.37 2.35; Rh -1.34 -3.37 -2.35; Rh 1.35 -3.37 -2.35; Rh -4.03 -0.92 -1.27; Rh -4.03 -0.92 1.27; Rh 4.03 -0.92 1.27; Rh 4.03 -0.92 -1.27; Rh 2.69 3.55 1.28; Rh 2.70 3.55 -1.28; Rh -2.70 -1.34 3.54; Rh -2.70 -1.34 -3.54; Rh 2.70 -1.34 3.54; Rh 2.70 -1.34 -3.54; Rh -1.34 3.11 3.51; Rh -1.34 3.11 -3.51; Rh 1.35 3.11 3.51; Rh 1.35 3.11 -3.51; Rh -1.34 0.69 4.65; Rh -1.34 0.69 -4.65; Rh 1.35 0.69 4.65; Rh 1.35 0.69 -4.65; Rh -4.03 -3.35 2.34; Rh -4.03 -3.35 -2.34; Rh 0.00 -3.77 -4.66; Rh 0.00 -3.77 4.66; Rh -2.69 -5.37 -1.28; Rh -2.69 -5.37 1.28; Rh 4.03 3.12 3.52; Rh 4.03 3.12 -3.52; Rh -4.03 0.69 4.66; Rh -4.03 0.69 -4.66; Rh 4.04 0.69 4.66; Rh 4.04 0.69 -4.66; Rh -1.34 -1.74 5.80; Rh -1.34 -1.74 -5.81; Rh 1.35 -1.74 5.80; Rh 1.35 -1.74 -5.81; Rh 0.00 2.71 5.80; Rh 0.00 2.71 -5.80; Rh -2.69 -3.77 -4.66; Rh -2.69 -3.77 4.66; Rh -2.68 2.71 -5.80; Rh -2.68 2.72 5.80; Rh 2.69 2.72 5.80; Rh 2.69 2.72 -5.80; Rh 0.00 0.28 6.95; Rh 0.00 0.28 -6.95; Rh 4.03 5.56 -2.34; Rh 4.03 5.56 2.34; Rh -4.03 -1.74 5.81; Rh -4.03 -1.74 -5.81; Rh 4.04 -1.74 5.81; Rh 4.04 -1.74 -5.81; Rh 2.69 5.14 4.66; Rh 2.69 5.15 -4.66; Rh -2.68 0.28 6.95; Rh -2.68 0.28 -6.95; Rh 2.69 0.28 6.95; Rh 2.69 0.28 -6.95; Rh -4.03 -5.79 3.52; Rh -4.03 -5.79 -3.52; Rh -1.34 -4.18 -6.95; Rh -1.34 -4.18 6.95; Rh 0.00 -2.15 -8.09; Rh 0.00 -2.15 8.09; Rh 1.35 4.74 6.95; Rh 1.35 4.74 -6.95; Rh -1.34 2.31 -8.09; Rh -1.34 2.30 8.09; Rh 1.34 2.30 8.09; Rh 1.34 2.31 -8.09; Rh -2.69 -2.15 -8.09; Rh -2.69 -2.15 8.09; Rh 2.69 -2.15 -8.09; Rh 2.69 -2.15 8.09; Rh -4.03 -4.18 6.95; Rh -4.03 -4.18 -6.95; Rh 4.03 4.74 6.95; Rh 4.03 4.74 -6.95; Rh -4.03 2.30 -8.09; Rh -4.03 2.30 8.09; Rh 4.03 2.30 8.09; Rh 4.03 2.30 -8.09; Rh -1.34 -0.13 9.23; Rh -1.34 -0.13 -9.23; Rh 1.35 -0.13 9.23; Rh 1.35 -0.13 -9.23; Rh -4.03 -0.13 9.24; Rh -4.03 -0.13 -9.24; Rh 4.03 -0.13 9.24; Rh 4.03 -0.13 -9.24; Rh 0.00 4.33 -9.24; Rh 0.00 4.33 9.24; Rh 0.00 1.90 -10.37; Rh 0.00 1.90 10.37; Rh 2.69 4.33 -9.24; Rh 2.69 4.33 9.24; Rh -2.69 -4.58 9.24; Rh -2.68 -4.59 -9.24; Rh -1.34 -2.55 -10.37; Rh -1.34 -2.55 10.37; Rh 1.35 -2.55 -10.37; Rh 1.35 -2.55 10.37; Rh -2.68 1.90 -10.37; Rh -2.68 1.90 10.37; Rh 2.69 1.90 -10.37; Rh 2.69 1.90 10.37; Rh -4.03 -2.55 -10.37; Rh -4.03 -2.55 10.37; Rh 0.00 -0.53 -11.55; Rh 0.00 -0.53 11.55; Rh -2.69 -0.53 -11.55; Rh -2.69 -0.53 11.55; Rh 2.69 -0.53 -11.55; Rh 2.69 -0.53 11.55; Rh 1.35 3.92 -11.55; Rh 1.35 3.92 11.55; Rh -1.34 -4.99 -11.55; Rh -1.34 -4.99 11.55; Rh -1.34 1.48 -12.61; Rh -1.34 1.48 12.61; Rh 1.35 1.48 -12.61; Rh 1.35 1.48 12.61; Rh 4.03 6.36 -10.37; Rh 4.03 6.36 10.37; Rh 4.03 3.92 -11.55; Rh 4.03 3.92 11.55; Rh 0.00 -2.97 -12.61; Rh 0.00 -2.97 12.61; Rh -4.03 -4.99 -11.55; Rh -4.03 -4.99 11.55; Rh -2.68 -2.97 -12.61; Rh -2.68 -2.97 12.61; Rh 2.69 -2.97 -12.61; Rh 2.69 -2.97 12.61; Rh -4.03 1.48 -12.61; Rh -4.03 1.48 12.61; Rh 4.04 1.48 -12.61; Rh 4.04 1.48 12.61; Rh -1.34 -0.94 -13.87; Rh 1.35 -0.94 -13.87; Rh 0.00 3.51 -13.87; Rh -4.03 -0.94 -13.87; Rh 4.04 -0.94 -13.87; Rh 2.69 3.51 -13.87; Rh -2.68 -5.40 -13.87"}, "run_times": ["relaxations with the learned potential PET-MAD, which propose the guest's sites, 3 runs (108 to 168 atoms): 91 to 208 s each on 16 vCPUs (AMD EPYC, Intel Xeon).", "r²SCAN relaxation, 3 runs (108 to 109 atoms): 100 to 227 s each on 8 vCPUs (AMD EPYC).", "r²SCAN single point, with a search for lower electronic states, in the DFT code, 4 runs (108 to 169 atoms): 33 to 257 s each on one H200.", "r²SCAN single point, with a search for lower electronic states, in the DFT code, 2 runs (109 to 168 atoms): 34 to 72 s each on one H100.", "PBEsol stresses of the perfect crystal, for its lattice, in the DFT code (1 atoms): 6 s on 16 vCPUs (AMD EPYC).", "PBEsol single point, with a search for lower electronic states, in the DFT code, 2 runs (108 to 109 atoms): 144 to 432 s each on 8 vCPUs (AMD EPYC).", "RPBE stresses of the perfect crystal, for its lattice, in the DFT code (1 atoms): 5 s on 16 vCPUs (AMD EPYC).", "RPBE single point, with a search for lower electronic states, in the DFT code, 2 runs (108 to 109 atoms): 247 to 432 s each on 8 vCPUs (AMD EPYC).", "r²SCAN relaxation, 8 runs (168 to 169 atoms): 12 to 20 s each on one H200.", "r²SCAN relaxation, 3 runs (169 atoms): 11 to 15 s each on one H100.", "r²SCAN relaxation (168 atoms): 296 s on 16 vCPUs (AMD EPYC).", "r²SCAN single point, with a search for lower electronic states, in the DFT code, 6 runs (168 to 169 atoms): 1,490 to 2,155 s each on 16 vCPUs (AMD EPYC).", "PBEsol single point, with a search for lower electronic states, in the DFT code, 3 runs (168 to 169 atoms): 34 to 41 s each on one H200.", "PBEsol single point, with a search for lower electronic states, in the DFT code (168 atoms): 33 s on one H100.", "RPBE single point, with a search for lower electronic states, in the DFT code, 2 runs (169 atoms): 48 to 94 s each on one H200.", "RPBE single point, with a search for lower electronic states, in the DFT code, 2 runs (168 atoms): 42 to 52 s each on one H100."]}